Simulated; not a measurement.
{"formula": "NaCmTiO4", "space_group": "P4/nmm", "property": "Bader charges", "method": {"name": "r²SCAN, with Bader's analysis of the density", "program": "our DFT code", "known_error": "In our tests on over 100 crystals, our DFT code's and VASP's mean charges of an element differed by 0.01 e in the median, and by about 0.3 e at most, in perchlorates, where our DFT code's match a calculation with all the electrons."}, "notes": ["Sites are numbered by element in the order of the structure's list, and are given only where an element's atoms differ by 0.05 e or more.", "A Bader charge is not an oxidation state: in a salt it's usually smaller, and in an alloy it also counts how the atoms share the space.", "Our own script averages the atoms' charges, and gives any maximum of the density on a bond between two like atoms of a non-metal or metalloid to those atoms.", "The values leave out spin–orbit coupling.", "The remaining notes are on the crystal's structure and ground state.", "Nearly all the compounds of Cm from which the hull is built are copies of like elements' compounds, so a missing competing phase is likelier than usual.", "The gap in r²SCAN is typically 20 to 30% too narrow, by our tests.", "With spin–orbit coupling a gap in r²SCAN is usually too narrow, so it needn't be nearer the real one than the gap without.", "r²SCAN can choose the wrong magnetic order, or give one to a crystal that really has none."], "values": {"mean_charges_e": {"Na": 0.89, "Cm": 2.1, "Ti": 2.27, "O": -1.32}, "charges_of_unlike_sites_e": {"O1": -1.4, "O2": -1.26, "O3": -1.3}, "mean_basin_volumes_Å3": {"Na": 9.0, "Cm": 16.5, "Ti": 7.0, "O": 14.3}}, "structure": {"origin_choice": 2, "cell": {"a": 3.72, "c": 12.943}, "sites": [["Na", "2c", 0.25, 0.25, 0.0829], ["Cm", "2c", 0.25, 0.25, 0.3923], ["Ti", "2c", 0.25, 0.25, 0.7713], ["O", "2c", 0.25, 0.25, 0.5697], ["O", "2c", 0.25, 0.25, 0.9063], ["O", "4f", 0.75, 0.25, 0.2663]], "relaxed_in": "r²SCAN", "starting_structure": "a guess, made by putting other elements into another crystal's structure, with its cell estimated from like compounds, by learned potentials and a fit to DFT's volumes"}, "ground_state": {"method": "r²SCAN", "program": "our DFT code", "energy_above_hull_meV_per_atom": 6, "magnetic_order": "antiferromagnetic"}, "run_times": {"this_property": ["Our DFT code, r²SCAN single point with Bader charges (28 atoms, 100 k-points, spin-polarised): 28 s on 16 vCPUs (Intel Xeon)."]}}